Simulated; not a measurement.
{"reaction": "Cu(iPr-amd) + OH → Cu(CH3CH(CH2)NC(CH3)NCH(CH3)CH3) + H2O", "what": "Abstraction in the gas: OH takes H from C.", "abbreviations": {"iPr-amd": "N,N'-diisopropylacetamidinate, C8H17N2"}, "about": "One reaction of two uncharged molecules in the gas. The first is a precursor for atomic layer or chemical vapour deposition, a fragment of one or the product of its earlier exchanges, and the other a co-reactant, etchant, by-product or radical that it may meet. Such reactions run where doses overlap, and are only analogues of those on a surface. The reaction was listed by rule, so the same pair may react faster in another way, and its molecules may never have been made. Each is taken as a monomer, though some, such as BH3 and many of Al's, dimerise. Formulas show which atoms are joined, and no multiple bonds.", "method": {"program": "PySCF 2.15.1, in Gaussian basis sets with density fitting. Elements beyond Kr have scalar-relativistic core potentials, and lighter ones no relativity.", "search": "The learned potential OrbMol-v2 searched each molecule's shapes, conformers and spins. It sought the path from random guesses with the bonds half made, and by drawing the free molecules together, and followed each saddle down on both sides. Isomers of one complex are taken to interconvert freely.", "structures": "The lowest few forms of each molecule and the lowest path's saddles were relaxed in ωB97X-D3(BJ), in def2-TZVP with def2-SVP on C and H. So were that path's intermediates, and the reactants' complex and the deepest one where the potential binds them by over 34 kJ/mol, in one whole spin. That functional also gave the harmonic vibrations (by finite differences), the dipoles, the Mayer bond orders and the Hirshfeld charges, whose free atoms are spherical, spin-restricted Hartree–Fock ones.", "energies": "Single points on those structures in def2-TZVPD, with no counterpoise correction. ωB97M-V is the main method, and each molecule has the spin that is lowest in it. Open shells are unrestricted, and so is a singlet saddle, pair's complex or molecule with a partly filled d shell, where ωB97X-D3(BJ) finds that lower. Those states were tested for stability only in that functional, from which the others start. The d⁰ molecules of Cr, Ru and Os were tested too, unless a doubt says otherwise, but are taken as open shells only where all four functionals prefer that by 8 kJ/mol or more, since exact exchange favours it. Other singlet molecules are restricted and untested. r²SCAN has no exact exchange, and usually puts barriers too low. Spin–orbit coupling is left out, but for the levels of free O, OH and halogen atoms, which are from separate first-order PBE0 runs in our DFT code.", "thermal_terms": "Ideal gases at 1 bar, of rigid rotors with unscaled harmonic vibrations, each in one conformer. The entropy of modes under about 100 cm⁻¹ is damped by Grimme's formula. All the methods share these terms.", "rates": "Transition-state theory from the free reactants over each saddle, with Eckart's tunnelling. That is in series with their meeting, as hard spheres 5 Å across, and with the products' parting, by detailed balance with such a meeting (or for a single product, with its falling apart at kT/h). They're forward rates, in the limit of high pressure, with any complex in a steady state. An error of 10 kJ/mol changes one eightfold at 300 °C. The shared entropies' error can be tenfold too, and isn't in the spread."}, "known_errors": ["Against measurements on small molecules, ωB97M-V missed three of our five marks. Its reaction enthalpies are off by 7 kJ/mol on average (8%) in 27 cases with no transition metal, which passed, and by 20 (24%) in 14 with one, which missed. Its 16 rates of abstraction are off threefold on average, which passed. Its 12 other rates are off twentyfold, and their changes between like cases by 106%, which missed. The worst are its only two of transition metals: Ti(NMe2)4 with NH3 is ten million times too slow, for no known reason, and Fe(CO)4 with H2, which changes spin, 20,000 times too fast. Its 20 activation energies are off by 7 kJ/mol (42%), which missed. In that order CCSD(T), which lacks that Ti case, is off by 6%, 16%, elevenfold, eightfold and 21%. Four more cases have no calculated rate. Nearly all the rates are of silanes and germanes, and none is of Mo, W, Ru, Rh or Ir, nor of an exchange between centres, a silylation, an addition to an oxo or a transfer of O.", "In 47 random cases with a rate, most of them small, a separate search from other random starts gave one over ten times higher in 1 (2%), by 300,000 times, and over ten times lower in 2.", "DFT refines only the potential's lowest saddle for a stage, unless that fails. "], "molecules": {"Cu(iPr-amd)": {"spin": "singlet", "reacting_bonds": ["C–H 1.10 Å, order 0.97"], "charges_e": ["Cu +0.36", "C -0.13"], "dipole_D": 0.46, "symmetry_number": 2}, "OH": {"spin": "doublet", "dipole_D": 1.75, "symmetry_number": 1}, "Cu(CH3CH(CH2)NC(CH3)NCH(CH3)CH3)": {"spin": "doublet", "charges_e": ["Cu +0.43"], "dipole_D": 2.92, "symmetry_number": 1}, "H2O": {"spin": "singlet", "reacting_bonds": ["O–H 0.96 Å, order 1.00"], "dipole_D": 2.05, "symmetry_number": 2}}, "reaction_enthalpy_at_298_K_kJ_mol": {"ωB97M-V": -91.8, "PW6B95-D3(BJ)": -101.6, "PBE0-D3(BJ)": -103.0, "r²SCAN-D4": -134.7, "range": "42.9 kJ/mol, 40% of their mean size", "signs": "agree"}, "of_which_zero_point_kJ_mol": 0.3, "reaction_entropy_at_298_K_J_mol_K": 0.2, "ωB97M-V_reaction_free_energy_at_1_bar_kJ_mol": {"100 °C": -92.0, "200 °C": -92.3, "300 °C": -92.5, "400 °C": -92.8}, "paths": [{"whole_spin": "doublet", "tries": 224, "path": "The lowest found. A lower one may exist.", "stages": [{"saddle_between": "the reactants' complex and the products' complex, by descents on the potential, whose saddle is like this one", "imaginary_mode_cm-1": "2226i", "enthalpy_over_the_free_reactants_at_298_K_kJ_mol": {"ωB97M-V": -76.8, "PW6B95-D3(BJ)": -91.2, "PBE0-D3(BJ)": -101.8, "r²SCAN-D4": -140.2, "range": "63.4 kJ/mol, 62% of their mean size", "signs": "agree"}, "of_which_zero_point_kJ_mol": -3.7, "entropy_at_298_K_J_mol_K": -154.2, "parting": ["C–H 1.48 Å, order 0.50"], "forming": ["O–H 1.20 Å, order 0.51"], "other_bonds_between_the_two": ["Cu–O 1.92 Å, order 0.56"], "charge_on_the_first_reactants_atoms_e": 0.2, "spin_on_them": 0.93, "structure_Å": "Cu 0.00 0.00 0.00; C -3.13 -2.33 0.85; H -3.90 -1.86 0.21; H -2.96 -3.34 0.48; H -3.54 -2.39 1.87; C -1.87 -1.49 0.84; N -0.85 -1.72 0.03; C -0.81 -2.80 -0.94; H -1.27 -3.71 -0.51; C -1.57 -2.42 -2.21; H -2.63 -2.22 -2.00; H -1.50 -3.22 -2.97; H -1.13 -1.50 -2.64; C 0.66 -3.12 -1.24; H 1.19 -3.39 -0.32; H 0.74 -3.95 -1.95; H 1.15 -2.24 -1.68; N -1.71 -0.45 1.68; C -2.84 0.34 2.14; H -3.82 -0.16 2.00; C -2.68 0.68 3.62; H -3.48 1.36 3.95; H -1.71 1.18 3.78; H -2.70 -0.23 4.24; C -2.65 1.53 1.22; H -2.74 2.52 1.71; H -1.27 1.74 0.72; H -3.21 1.46 0.28; O -0.18 1.90 0.24; H 0.34 2.25 0.97"}], "lowest_complexes_found": [{"what": "the reactants' complex", "enthalpy_over_the_free_reactants_at_298_K_kJ_mol": {"ωB97M-V": -281.5, "PW6B95-D3(BJ)": -285.9, "PBE0-D3(BJ)": -292.4, "r²SCAN-D4": -325.0, "range": "43.5 kJ/mol, 15% of their mean size", "signs": "agree"}, "entropy_at_298_K_J_mol_K": -130.6, "parting": ["C–H 1.10 Å, order 0.96"], "forming": ["O–H 3.42 Å, order 0.00"], "other_bonds_between_the_two": ["Cu–O 1.78 Å, order 1.06"], "charge_on_the_first_reactants_atoms_e": 0.38, "spin_on_them": 0.84}]}], "rates": {"°C": [100, 200, 300, 400], "log10_rate_constant_cm3_per_molecule_and_s": {"ωB97M-V": [-9.3, -9.2, -9.2, -9.2], "PW6B95-D3(BJ)": [-9.3, -9.2, -9.2, -9.1], "PBE0-D3(BJ)": [-9.3, -9.2, -9.2, -9.1], "r²SCAN-D4": [-9.3, -9.2, -9.2, -9.1], "range": [0.0, 0.0, 0.0, 0.1]}, "ωB97M-V_log10_chance_per_collision": [0.0, 0.0, 0.0, 0.0], "ωB97M-V_limited_at_300_°C_by": "the reactants' meeting, so this is only a ceiling, and the need to line up can make the real rate far lower", "ωB97M-V_tunnelling_factor_at_the_highest_saddle": [1.0, 1.0, 1.0, 1.0]}, "doubts": ["Some of these results are doubtful; see the notes after them."], "notes_on_the_results": {"doubts": ["Its highest saddle lies below the free reactants in electronic energy, where transition-state theory overstates the rate. No barrier was sought on the way into the complex before it.", "At 100 °C and 1 bar a complex's free energy in ωB97M-V is 140 kJ/mol under both the free reactants' and the products'. So once collisions have cooled it the pair can be held there, and the products may come far more slowly than this rate, which counts only free reactants."]}, "run_times": ["search over shapes, conformers and spins, with the learned potential OrbMol-v2, 2 runs (27 to 28 atoms): 116 to 133 s each on 16 vCPUs (AMD EPYC).", "ωB97X-D3(BJ) relaxations and vibrations, and single points in four functionals, in PySCF, 3 runs (27 to 28 atoms): 2,602 to 4,356 s each on 16 vCPUs (AMD EPYC, Intel Xeon).", "search over shapes, conformers and spins, with the learned potential OrbMol-v2, 2 runs (2 to 3 atoms): 9 to 13 s each on 4 vCPUs (Intel Xeon).", "ωB97X-D3(BJ) relaxations and vibrations, and single points in four functionals, in PySCF, 2 runs (2 to 3 atoms): 7 to 18 s each on 4 vCPUs (AMD EPYC).", "search for a reaction's path, with the learned potential OrbMol-v2, 2 runs (30 atoms): 632 to 1,426 s each on 16 vCPUs (AMD EPYC, Intel Xeon).", "ωB97X-D3(BJ) saddle search and vibrations, and single points in four functionals, in PySCF (30 atoms): 6,703 s on 16 vCPUs (AMD EPYC).", "ωB97X-D3(BJ) relaxation of a complex, its vibrations, and single points in four functionals, in PySCF (30 atoms): 4,814 s on 16 vCPUs (Intel Xeon)."]}